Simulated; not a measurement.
{"formula": "K2ZnPo2", "space_group": "Ibam", "property": "band gap", "method": {"name": "HSE06, without phonons or spin–orbit coupling, but for the values that name the coupling", "program": "dft", "known_error": "We have no test against measurement on compounds of Po or At, and in our tests on 56 of Tl, Pb or Bi, HSE06 without spin–orbit coupling missed the measured gap by 0.5 eV on average, and was usually too wide."}, "notes": ["The change that spin–orbit coupling makes to the gap is from HSE06 made self-consistent with it.", "In our tests on 16 gaps under 4 eV, HSE06 with the coupling was 0.2 eV narrower than measured on average, and it can be 1 eV narrower in an ionic crystal.", "The remaining notes are on the crystal's structure and ground state.", "Nearly all the compounds of Po from which the hull is built are copies of like elements' compounds, so a missing competing phase is likelier than usual."], "structure": {"cell": {"a": 7.366, "b": 14.282, "c": 7.067}, "sites": [["K", "8j", 0.1871, 0.3615, 0], ["Zn", "4a", 0, 0, 0.25], ["Po", "8j", 0.1973, 0.1101, 0]], "relaxed_in": "r²SCAN+rVV10", "starting_structure": "a guess, made by putting other elements into another crystal's structure, with its cell estimated from like compounds, by learned potentials and a fit to DFT's volumes"}, "values": {"band_gap_eV": 2.04, "gap_type": "direct", "valence_top_at": "Γ", "conduction_bottom_at": "Γ", "least_direct_gap_eV": 2.04, "band_gap_with_spin_orbit_eV": 1.28, "least_direct_gap_with_spin_orbit_eV": 1.28}, "ground_state": {"method": "r²SCAN+rVV10", "program": "dft", "energy_above_hull_meV_per_atom": 0, "band_gap_eV": 1.76, "band_gap_with_spin_orbit_eV": 1.1, "magnetic_order": "none"}, "run_times": {"this_property": ["HSE06 single point with band energies (10 atoms, 32 k-points, bands at 3 k-points): 22 s on 16 vCPUs (AMD EPYC).", "HSE06 single point (10 atoms, 16 k-points): 13 s on 16 vCPUs (AMD EPYC).", "HSE06+SOC single point (10 atoms, 16 k-points): 5.2 min on 16 vCPUs (Intel Xeon).", "Together these used 93 vCPU-minutes."]}}